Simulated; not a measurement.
{"series": "Wet etching by HF with HCl, with 3 further water molecules: Si–SiH₃, with H or OH on the centre", "what_changes": "the number of OH groups on the centre", "about": "These values are gathered from the members' own records, and the series may have further members that aren't given here. A pair of members is compared in the methods that have both. The methods disagree on it if two put it in opposite orders, each by more than any stated margin, and it's otherwise too close to tell if one is within that margin. Signs are counted likewise. A percentage is null where the mean size is within the margin. Agreement between methods doesn't show that they're right.", "quantities": [{"quantity": "the free-energy barrier at 25 °C, in kJ/mol, as the largest rise from the separate reactants, their complex or an intermediate", "methods_and_checks": ["Each cluster is a free molecule, whose name gives the bond that breaks after a dash, or as atoms 1 and 2 of its SMILES, and one step's rate isn't a film's etch rate. The functionals' values are def2-TZVPD single points by PySCF 2.15.1, in SMD water unless another continuum is named, on B3LYP-D4's structures, which a learned potential proposed, and with B3LYP-D4's vibrations. Any CCSD(T) is Psi4 1.11's DLPNO, with MP2's correction to the basis limit and ωB97M-V's solvation. The separate reactants are the cluster alone, and the etchant with its waters, each at 1 mol/L but for water, which is pure. Every method's barrier is along the path whose top is the lowest found by ωB97M-V, though it may start from a minimum beside that path, and every method's highest free energy is on that same path, which needn't be the lowest by the other methods. These calculations missed their check against measurements. ωB97M-V's barriers are 13 kJ/mol (17%) off on average for molecules in water, and order 49 of 53 clearly different pairs rightly, but its differences are about as far off as the measured ones are large. Against films' etch rates it's 27 kJ/mol (30%) off for Si, Ge and their compounds, and 44 (54%) too low for metals' oxides. It orders only 24 of 35 clear pairs of films rightly, and wrongly makes nitride faster than silica in dilute HF, and Ge slower than Si in H₂O₂.", "The etchant's parts start together, and the cost of bringing them together from a dilute bath is left out."], "members": [{"member": "SiH₃–SiH₃", "note": "Direct. Its zero leaves out the coming together of Cl⁻, H₃O⁺ and HF from a dilute bath, whose free energy is +45 kJ/mol by ωB97M-V at 1 mol/L, from three waters round each.", "ωB97M-V": 114.4, "PBE0-D3(BJ)": 116.9, "r²SCAN-D4": 114.3, "LC-ωPBE-D3(BJ)": 123.8, "CCSD(T)": 118.5, "ωB97M-V in C-PCM": 121.9}, {"member": "Si(OH)₃–SiH₃", "note": "Associative. Its zero leaves out the coming together of Cl⁻, H₃O⁺ and HF from a dilute bath, whose free energy is +45 kJ/mol by ωB97M-V at 1 mol/L, from three waters round each.", "ωB97M-V": 89.3, "PBE0-D3(BJ)": 95.7, "r²SCAN-D4": 92.6, "LC-ωPBE-D3(BJ)": 114.6, "CCSD(T)": 93.9, "ωB97M-V in C-PCM": 107.0}], "agreement": {"margin": 4.0, "all methods": {"on_each_member's_sign": {"agree": 2, "disagree": 0}, "on_each_pair's_order": {"agree": 1, "disagree": 0}}, "PBE0-D3(BJ) against ωB97M-V": {"on_each_member's_sign": {"agree": 2, "disagree": 0}, "on_each_pair's_order": {"agree": 1, "disagree": 0}, "mean_difference": 4.45, "mean_absolute_difference_as_percent_of_the_mean_size": 4.4, "mean_absolute_difference_in_changes_between_members_as_percent_of_their_mean_size": 15.5}, "r²SCAN-D4 against ωB97M-V": {"on_each_member's_sign": {"agree": 2, "disagree": 0}, "on_each_pair's_order": {"agree": 1, "disagree": 0}, "mean_difference": 1.6, "mean_absolute_difference_as_percent_of_the_mean_size": 1.7, "mean_absolute_difference_in_changes_between_members_as_percent_of_their_mean_size": 13.5}, "LC-ωPBE-D3(BJ) against ωB97M-V": {"on_each_member's_sign": {"agree": 2, "disagree": 0}, "on_each_pair's_order": {"agree": 1, "disagree": 0}, "mean_difference": 17.3, "mean_absolute_difference_as_percent_of_the_mean_size": 17.0, "mean_absolute_difference_in_changes_between_members_as_percent_of_their_mean_size": 63.3}, "CCSD(T) against ωB97M-V": {"on_each_member's_sign": {"agree": 2, "disagree": 0}, "on_each_pair's_order": {"agree": 1, "disagree": 0}, "mean_difference": 4.35, "mean_absolute_difference_as_percent_of_the_mean_size": 4.3, "mean_absolute_difference_in_changes_between_members_as_percent_of_their_mean_size": 2.0}, "ωB97M-V in C-PCM against ωB97M-V": {"on_each_member's_sign": {"agree": 2, "disagree": 0}, "on_each_pair's_order": {"agree": 1, "disagree": 0}, "mean_difference": 12.6, "mean_absolute_difference_as_percent_of_the_mean_size": 12.4, "mean_absolute_difference_in_changes_between_members_as_percent_of_their_mean_size": 40.6}}}, {"quantity": "the path's highest free energy above the separate reactants at 25 °C, in kJ/mol", "methods_and_checks": ["Each cluster is a free molecule, whose name gives the bond that breaks after a dash, or as atoms 1 and 2 of its SMILES, and one step's rate isn't a film's etch rate. The functionals' values are def2-TZVPD single points by PySCF 2.15.1, in SMD water unless another continuum is named, on B3LYP-D4's structures, which a learned potential proposed, and with B3LYP-D4's vibrations. Any CCSD(T) is Psi4 1.11's DLPNO, with MP2's correction to the basis limit and ωB97M-V's solvation. The separate reactants are the cluster alone, and the etchant with its waters, each at 1 mol/L but for water, which is pure. Every method's barrier is along the path whose top is the lowest found by ωB97M-V, though it may start from a minimum beside that path, and every method's highest free energy is on that same path, which needn't be the lowest by the other methods. These calculations missed their check against measurements. ωB97M-V's barriers are 13 kJ/mol (17%) off on average for molecules in water, and order 49 of 53 clearly different pairs rightly, but its differences are about as far off as the measured ones are large. Against films' etch rates it's 27 kJ/mol (30%) off for Si, Ge and their compounds, and 44 (54%) too low for metals' oxides. It orders only 24 of 35 clear pairs of films rightly, and wrongly makes nitride faster than silica in dilute HF, and Ge slower than Si in H₂O₂.", "The etchant's parts start together, and the cost of bringing them together from a dilute bath is left out."], "members": [{"member": "SiH₃–SiH₃", "ωB97M-V": 114.4, "PBE0-D3(BJ)": 116.9, "r²SCAN-D4": 114.3, "LC-ωPBE-D3(BJ)": 123.8, "CCSD(T)": 118.5, "ωB97M-V in C-PCM": 121.9}, {"member": "Si(OH)₃–SiH₃", "ωB97M-V": 89.3, "PBE0-D3(BJ)": 95.7, "r²SCAN-D4": 92.6, "LC-ωPBE-D3(BJ)": 114.6, "CCSD(T)": 93.9, "ωB97M-V in C-PCM": 107.0}], "agreement": {"margin": 4.0, "all methods": {"on_each_member's_sign": {"agree": 2, "disagree": 0}, "on_each_pair's_order": {"agree": 1, "disagree": 0}}, "PBE0-D3(BJ) against ωB97M-V": {"on_each_member's_sign": {"agree": 2, "disagree": 0}, "on_each_pair's_order": {"agree": 1, "disagree": 0}, "mean_difference": 4.45, "mean_absolute_difference_as_percent_of_the_mean_size": 4.4, "mean_absolute_difference_in_changes_between_members_as_percent_of_their_mean_size": 15.5}, "r²SCAN-D4 against ωB97M-V": {"on_each_member's_sign": {"agree": 2, "disagree": 0}, "on_each_pair's_order": {"agree": 1, "disagree": 0}, "mean_difference": 1.6, "mean_absolute_difference_as_percent_of_the_mean_size": 1.7, "mean_absolute_difference_in_changes_between_members_as_percent_of_their_mean_size": 13.5}, "LC-ωPBE-D3(BJ) against ωB97M-V": {"on_each_member's_sign": {"agree": 2, "disagree": 0}, "on_each_pair's_order": {"agree": 1, "disagree": 0}, "mean_difference": 17.3, "mean_absolute_difference_as_percent_of_the_mean_size": 17.0, "mean_absolute_difference_in_changes_between_members_as_percent_of_their_mean_size": 63.3}, "CCSD(T) against ωB97M-V": {"on_each_member's_sign": {"agree": 2, "disagree": 0}, "on_each_pair's_order": {"agree": 1, "disagree": 0}, "mean_difference": 4.35, "mean_absolute_difference_as_percent_of_the_mean_size": 4.3, "mean_absolute_difference_in_changes_between_members_as_percent_of_their_mean_size": 2.0}, "ωB97M-V in C-PCM against ωB97M-V": {"on_each_member's_sign": {"agree": 2, "disagree": 0}, "on_each_pair's_order": {"agree": 1, "disagree": 0}, "mean_difference": 12.6, "mean_absolute_difference_as_percent_of_the_mean_size": 12.4, "mean_absolute_difference_in_changes_between_members_as_percent_of_their_mean_size": 40.6}}}]}